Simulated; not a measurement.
{"series": "O replaced by 2 F (3/2 for each (1×1) cell), on bare (001) faces of the class: oxide", "what_changes": "the material, and with it the slab's cell and thickness", "about": "These values are gathered from the members' own records, and the series may have further members that aren't given here. A pair of members is compared in the methods that have both. The methods disagree on it if two put it in opposite orders, each by more than any stated margin, and it's otherwise too close to tell if one is within that margin. Signs are counted likewise. A percentage is null where the mean size is within the margin. Agreement between methods doesn't show that they're right.", "quantities": [{"quantity": "the mean energy of O(surface) + 2 HF(g) → 2 F(surface) + H₂O(g), in eV", "methods_and_checks": [{"for": ["a rearranged form of bare monoclinic HfO₂(001), at 5.7 per nm²", "a rearranged form of bare monoclinic ZrO₂(001), at 5.6 per nm²"], "about": "r²SCAN+rVV10, on the lowest structures that a search on learned potentials and DFT's relaxations found. A mean or a change counts from the starting surface. RPBE, rev-vdW-DF2 and HSE06 are single points on the r²SCAN+rVV10 structures and lattice, and of those only rev-vdW-DF2 has dispersion. The cell keeps the untreated lattice, so a modified layer can be strained. Energies have no zero-point, thermal or spin–orbit terms, and none is a barrier. These values haven't been checked against measurements. The starting surface is a rearranged form, which a search with nothing added found below the surface as it was first made."}, {"for": ["bare monoclinic WO₃(001), at 2.8 per nm²"], "about": "r²SCAN+rVV10, on the lowest structures that a search on learned potentials and DFT's relaxations found. A mean or a change counts from the starting surface. RPBE, rev-vdW-DF2 and HSE06 are single points on the r²SCAN+rVV10 structures and lattice, and of those only rev-vdW-DF2 has dispersion. The cell keeps the untreated lattice, so a modified layer can be strained. Energies have no zero-point, thermal or spin–orbit terms, and none is a barrier. These values haven't been checked against measurements."}], "members": [{"member": "a rearranged form of bare monoclinic HfO₂(001), at 5.7 per nm²", "note": "The added atoms lie on the surface, and break none of its back bonds.", "r²SCAN+rVV10": -2.5, "RPBE": -1.77, "rev-vdW-DF2": -2.18, "HSE06": -2.18}, {"member": "a rearranged form of bare monoclinic ZrO₂(001), at 5.6 per nm²", "note": "The added atoms lie on the surface, and break none of its back bonds.", "r²SCAN+rVV10": -2.44, "RPBE": -1.73, "rev-vdW-DF2": -2.15, "HSE06": -2.14}, {"member": "bare monoclinic WO₃(001), at 2.8 per nm²", "note": "Back bonds broken in the cell, besides those of the atoms that were exchanged: 0. Added atoms that lie beneath a neighbour: 1.", "r²SCAN+rVV10": -0.96, "RPBE": -0.17, "rev-vdW-DF2": -0.7, "HSE06": -0.51}], "agreement": {"margin": 0.03, "all methods": {"on_each_member's_sign": {"agree": 3, "disagree": 0}, "on_each_pair's_order": {"agree": 2, "disagree": 0, "too_close_to_tell": 1}}, "RPBE against r²SCAN+rVV10": {"on_each_member's_sign": {"agree": 3, "disagree": 0}, "on_each_pair's_order": {"agree": 3, "disagree": 0}, "mean_difference": 0.743, "mean_absolute_difference_as_percent_of_the_mean_size": 37.8, "mean_absolute_difference_in_changes_between_members_as_percent_of_their_mean_size": 5.2}, "rev-vdW-DF2 against r²SCAN+rVV10": {"on_each_member's_sign": {"agree": 3, "disagree": 0}, "on_each_pair's_order": {"agree": 2, "disagree": 0, "too_close_to_tell": 1}, "mean_difference": 0.29, "mean_absolute_difference_as_percent_of_the_mean_size": 14.7, "mean_absolute_difference_in_changes_between_members_as_percent_of_their_mean_size": 3.9}, "HSE06 against r²SCAN+rVV10": {"on_each_member's_sign": {"agree": 3, "disagree": 0}, "on_each_pair's_order": {"agree": 3, "disagree": 0}, "mean_difference": 0.357, "mean_absolute_difference_as_percent_of_the_mean_size": 18.1, "mean_absolute_difference_in_changes_between_members_as_percent_of_their_mean_size": 9.7}}}, {"quantity": "the rise of the vacuum level over the slab's inside, in eV", "methods_and_checks": [{"for": ["a rearranged form of bare monoclinic HfO₂(001), at 5.7 per nm²", "a rearranged form of bare monoclinic ZrO₂(001), at 5.6 per nm²"], "about": "r²SCAN+rVV10, on the lowest structures that a search on learned potentials and DFT's relaxations found. A mean or a change counts from the starting surface. RPBE, rev-vdW-DF2 and HSE06 are single points on the r²SCAN+rVV10 structures and lattice, and of those only rev-vdW-DF2 has dispersion. The cell keeps the untreated lattice, so a modified layer can be strained. Energies have no zero-point, thermal or spin–orbit terms, and none is a barrier. These values haven't been checked against measurements. The starting surface is a rearranged form, which a search with nothing added found below the surface as it was first made."}, {"for": ["bare monoclinic WO₃(001), at 2.8 per nm²"], "about": "r²SCAN+rVV10, on the lowest structures that a search on learned potentials and DFT's relaxations found. A mean or a change counts from the starting surface. RPBE, rev-vdW-DF2 and HSE06 are single points on the r²SCAN+rVV10 structures and lattice, and of those only rev-vdW-DF2 has dispersion. The cell keeps the untreated lattice, so a modified layer can be strained. Energies have no zero-point, thermal or spin–orbit terms, and none is a barrier. These values haven't been checked against measurements. A rebuilt layer's shift of levels depends on the structure that its search ended in, which all the methods share. In 76 such layers a second search moved it by a mean 22% (0.24 eV) in r²SCAN+rVV10, and by up to 2 eV, with a change of sign. It moved 78 plain overlayers' shifts by a mean 4%, and seven of those by 0.05 to 0.5 eV."}], "members": [{"member": "a rearranged form of bare monoclinic HfO₂(001), at 5.7 per nm²", "r²SCAN+rVV10": 0.69, "RPBE": 0.68, "rev-vdW-DF2": 0.65, "HSE06": 0.75}, {"member": "a rearranged form of bare monoclinic ZrO₂(001), at 5.6 per nm²", "r²SCAN+rVV10": 0.79, "RPBE": 0.78, "rev-vdW-DF2": 0.75, "HSE06": 0.84}, {"member": "bare monoclinic WO₃(001), at 2.8 per nm²", "r²SCAN+rVV10": 0.91, "RPBE": 0.87, "rev-vdW-DF2": 0.86, "HSE06": 0.99}], "agreement": {"margin": 0.03, "all methods": {"on_each_member's_sign": {"agree": 3, "disagree": 0}, "on_each_pair's_order": {"agree": 3, "disagree": 0}}, "RPBE against r²SCAN+rVV10": {"on_each_member's_sign": {"agree": 3, "disagree": 0}, "on_each_pair's_order": {"agree": 3, "disagree": 0}, "mean_difference": -0.02, "mean_absolute_difference_as_percent_of_the_mean_size": 2.5, "mean_absolute_difference_in_changes_between_members_as_percent_of_their_mean_size": 13.6}, "rev-vdW-DF2 against r²SCAN+rVV10": {"on_each_member's_sign": {"agree": 3, "disagree": 0}, "on_each_pair's_order": {"agree": 3, "disagree": 0}, "mean_difference": -0.0433, "mean_absolute_difference_as_percent_of_the_mean_size": 5.4, "mean_absolute_difference_in_changes_between_members_as_percent_of_their_mean_size": 4.5}, "HSE06 against r²SCAN+rVV10": {"on_each_member's_sign": {"agree": 3, "disagree": 0}, "on_each_pair's_order": {"agree": 3, "disagree": 0}, "mean_difference": 0.0633, "mean_absolute_difference_as_percent_of_the_mean_size": 7.9, "mean_absolute_difference_in_changes_between_members_as_percent_of_their_mean_size": 13.6}}}]}